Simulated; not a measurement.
{"material": "C2/c Nb₂O₅(100) on C2/m AlNbO₄(20-1)", "family": "junctions of semiconductors and insulators", "design": {"substrate": "AlNbO4", "film": "Nb2O5", "fit": 1}, "method": "One abrupt interface between two stoichiometric slabs in vacuum, at 0 K, with the film strained to the substrate. Indices are on the axes of each space group's standard setting. Each crystal was relaxed beforehand in r²SCAN+rVV10 in VASP. The learned potential PET-MAD ranked its faces and endings, and with D3 chose the arrangement, and but for magnetic metals and some other magnets set the film's thinning and inner displacements and each slab's far face, which DFT holds as they are. r²SCAN+rVV10 in our DFT code (PAW, 480 eV, dipole correction) relaxed up to 6 Å on each side of the interface, and the same atoms of each slab alone, for up to three pairs of endings. The values are those of the pair with the highest work of separation less the cost of its two cuts, which is the potential's less what the bare slabs gain in DFT. Band edges are those of the unstrained bulk crystals in HSE06, plus any spin–orbit shift from r²SCAN in VASP, lined up by the atoms' potentials in each slab's middle, and followed to the interface along any field there.", "check_against_measurements": {"summary": "The valence offsets were compared with published measurements on 103 pairs, whatever face was measured, and the conduction offsets on 40, many of them derived from measured gaps. They were 0.91 and 0.93 eV off (root mean square). Half of the valence offsets were within 0.38 eV, but 19 missed by over 1 eV, and the worst by 3.9 eV. Sorted afterwards, those with a face that is said to be made neutral by a partly filled plane, or with a warning of a field, did no better than predicting no change, and those with a gap of over 6 eV were about 1.2 eV off. The work and the dipole are unchecked. About a fifth of the library was added after this comparison: most of its magnets, ordered alloys and semimetals, every crystal of over 24 atoms, and those with Pr, Nd or a noble gas.", "properties": {"valence offset": {"bar": "missed, with a mean error in a change of 0.92 eV, against a bar of 0.35 and 1.76 for predicting no change", "least_change_taken_as_resolved": "0.95 eV"}, "conduction offset": {"bar": "missed, with a mean error in a change of 0.70 eV, against a bar of 0.35 and 1.42 for predicting no change", "least_change_taken_as_resolved": "0.95 eV"}}}, "known_limit": "Our DFT code often warns that a k-mesh, which is shifted off Γ, lacks the crystal's symmetry. For 107 bulk crystals with that warning, the HSE06 gaps were within 0.1 eV of VASP's. Its effect on the slabs is untested.", "warnings": ["Nothing tests how far the two crystals would react in time, or whether this interface could be grown. Other faces, endings or oxygen contents can give very different values."], "caution": "Some of these results are doubtful; see the notes after them.", "substrate": {"formula": "AlNbO4", "space_group": "C2/m", "lattice_lengths_A": [12.107, 3.755, 6.469], "face": "(20-1)", "cells_in_the_ending": 1, "outer_planes_before_relaxing": "O, Nb at 0.6 Å, O₂ at 1.7 Å, AlO at 2.4 Å (the cut goes through a plane of Nb₂O, and leaves it partly filled, with Nb)", "on_the_relaxed_bare_face": "each element's outermost atom lies at a depth of 0.0 Å for O, 0.7 Å for Nb and 2.8 Å for Al", "hse06_gap_eV": 5.12, "r2scan_rvv10_gap_without_spin_orbit_coupling_eV": 4.04, "spin_orbit_coupling_included": true, "bare_ionisation_energy_eV": 7.09, "bare_electron_affinity_eV": 1.98}, "film": {"formula": "Nb2O5", "space_group": "C2/c", "lattice_lengths_A": [12.77, 4.868, 5.545], "face": "(100)", "cells_in_the_ending": 1, "outer_planes_before_relaxing": "O₂, Nb₂ at 0.8 Å, O₂ at 1.2 Å, O₂ at 2.5 Å", "on_the_relaxed_bare_face": "each element's outermost atom lies at a depth of 0.0 Å for O and 0.8 Å for Nb", "note": "The lattice lengths are the unstrained crystal's, and the bare levels the strained film's.", "hse06_gap_eV": 4.11, "r2scan_rvv10_gap_without_spin_orbit_coupling_eV": 3.09, "spin_orbit_coupling_included": true, "bare_ionisation_energy_eV": 8.68, "bare_electron_affinity_eV": 4.57}, "fit": "3 cells of Nb₂O₅(100) on 3 of AlNbO₄(20-1), with [011] along [1-12], in 83.2 Å² and 270 atoms; the film is strained by +4.2% and −1.4% in the plane and −0.9% along its normal", "values": {"valence_offset_eV": -1.05, "conduction_offset_eV": -2.05, "work_of_separation_J_per_m2": 0.98, "shortest_distance_across_A": 2.09, "interface_dipole_eV": 0.54, "alignment": "staggered (type II), with the lower conduction edge in Nb₂O₅ and the higher valence edge in AlNbO₄"}, "standard_errors": {}, "definitions": {"valence_offset_eV": "The film's valence edge less the substrate's.", "conduction_offset_eV": "The film's conduction edge less the substrate's.", "work_of_separation_J_per_m2": "The energy to part the interface into two relaxed slabs, with the film still strained.", "shortest_distance_across_A": "The shortest distance between an atom of the substrate and one of the film.", "interface_dipole_eV": "How far joining raises the film's levels against the substrate's, from where a common vacuum level puts them."}, "search": ["the learned potential PET-MAD, with D3's dispersion, relaxed 32 placings, and has a work of separation of 0.94 J/m² for this one", "AlNbO₄ ends, before relaxing and in one cell of its face, in O, Nb at 0.6 Å, O₂ at 1.7 Å, AlO at 2.4 Å (the cut goes through a plane of Nb₂O, and leaves it partly filled, with Nb)", "Nb₂O₅ ends, before relaxing and in one cell of its face, in O₂, Nb₂ at 0.8 Å, O₂ at 1.2 Å, O₂ at 2.5 Å"], "other_endings": [], "bonding": "shortest distance across 2.09 Å (Nb–O, the film's atom first); contacts within 1.17 times their covalent radii and 0.7 Å of both atoms' shortest: Nb–O 3.6 per nm² at 2.09–2.20 Å, O–Nb 4.8 per nm² at 2.10–2.48 Å", "structure": {"cell_A": [[-1.877, 7.384, 0.0], [-11.265, 0.0, 0.0], [0.0, 0.0, 53.76]], "symbols": "O Nb O O O Al Al O O O O Nb Nb O O O O Al Al O O O O Nb Nb O O O O Al Al O O O O Nb Nb O O O O Al Al O O O Nb O O Nb O O O Al Al O O O O Nb Nb O O O O Al Al O O O O Nb Nb O O O O Al Al O O O O Nb Nb O O O O Al Al O O O Nb O O Nb O O O Al Al O O O O Nb Nb O O O O Al Al O O O O Nb Nb O O O O Al Al O O O O Nb Nb O O O O Al Al O O O Nb O O O Nb Nb O O O O O O Nb Nb O O O O Nb Nb O O O O O O Nb Nb O O O O Nb Nb O O O O O O Nb Nb O O O O Nb Nb O O O O O O Nb Nb O O O O Nb Nb O O O O O O Nb Nb O O O O Nb Nb O O O O O O Nb Nb O O O O Nb Nb O O O O O O Nb Nb O O O O Nb Nb O O O O O O Nb Nb O O O O Nb Nb O O O O O O Nb Nb O O", "substrate_atoms": 144, "positions_from_the_learned_potential_A": [[-3.75, 5.11, 6.91], [-5.63, 5.04, 7.63], [-5.63, 3.5, 8.52], [-5.64, 6.37, 8.79], [-3.75, 1.67, 9.46], [-5.63, 2.07, 9.68], [-3.75, 0.05, 10.36], [-5.63, 0.38, 10.55], [-5.63, 2.94, 11.26], [-5.63, 5.83, 11.31], [-3.76, 0.97, 12.15], [-5.63, 4.42, 12.4], [-5.63, 1.07, 12.7], [-3.76, 4.5, 12.97], [-3.75, 7.04, 13.79], [-5.63, 2.56, 13.82], [-5.63, 5.06, 14.5], [-3.75, 5.43, 14.67], [-5.63, 3.36, 15.48], [-3.75, 3.73, 15.66], [-3.75, 6.24, 16.33], [-5.63, 1.75, 16.36], [-5.63, 4.29, 17.19], [-5.63, 0.34, 17.46], [-3.75, 4.41, 17.74], [-3.75, 0.46, 18.01], [-3.75, 3.0, 18.84], [-3.75, 5.9, 18.87], [-5.63, 1.02, 19.54], [-3.75, 1.39, 19.72], [-3.75, 6.7, 20.53], [-5.63, 7.07, 20.7], [-3.75, 2.19, 21.38], [-3.75, 5.09, 21.41], [-5.63, 0.24, 22.23], [-3.76, 3.68, 22.51], [-3.76, 0.32, 22.81], [-5.62, 3.77, 23.03], [-5.63, 6.32, 23.96], [-3.75, 1.82, 23.92], [-3.77, 4.35, 24.63], [-5.63, 4.71, 24.92], [-3.75, 2.68, 25.52], [-5.65, 3.06, 25.75], [-5.54, 5.71, 26.55], [-3.74, 1.25, 26.6], [-5.6, 7.17, 27.6], [-1.82, 0.08, 28.36], [-11.26, 5.11, 6.91], [-1.88, 5.04, 7.63], [-1.88, 3.5, 8.52], [-1.88, 6.37, 8.79], [-11.26, 1.67, 9.46], [-1.88, 2.07, 9.68], [-11.26, 0.05, 10.36], [-1.88, 0.38, 10.55], [-1.88, 2.94, 11.26], [-1.88, 5.83, 11.31], [-11.26, 0.97, 12.15], [-1.88, 4.42, 12.4], [-1.88, 1.07, 12.7], [-11.26, 4.5, 12.97], [-11.26, 7.04, 13.79], [-1.88, 2.56, 13.82], [-1.88, 5.06, 14.5], [-11.26, 5.43, 14.67], [-1.88, 3.36, 15.48], [-11.26, 3.73, 15.66], [-11.26, 6.24, 16.33], [-1.88, 1.75, 16.36], [-1.88, 4.29, 17.19], [-1.88, 0.34, 17.46], [-11.26, 4.41, 17.74], [-11.26, 0.46, 18.01], [-11.26, 3.0, 18.84], [-11.26, 5.9, 18.87], [-1.88, 1.02, 19.54], [-11.26, 1.39, 19.72], [-11.26, 6.7, 20.53], [-1.88, 7.07, 20.7], [-11.26, 2.19, 21.38], [-11.26, 5.09, 21.41], [-1.88, 0.24, 22.24], [-11.27, 3.68, 22.52], [-11.26, 0.34, 22.8], [-1.88, 3.78, 23.06], [-1.86, 6.3, 23.88], [-11.27, 1.81, 23.94], [-11.27, 4.39, 24.66], [-1.9, 4.71, 24.88], [-11.24, 2.67, 25.55], [-1.87, 3.08, 25.75], [-2.2, 5.82, 26.37], [-11.11, 1.25, 26.72], [-1.87, 7.06, 27.6], [-11.24, 6.31, 27.84], [-7.51, 5.11, 6.91], [-9.39, 5.04, 7.63], [-9.39, 3.5, 8.52], [-9.39, 6.37, 8.79], [-7.51, 1.67, 9.46], [-9.39, 2.07, 9.68], [-7.51, 0.05, 10.36], [-9.39, 0.38, 10.55], [-9.39, 2.94, 11.26], [-9.39, 5.83, 11.31], [-7.51, 0.97, 12.15], [-9.39, 4.42, 12.4], [-9.39, 1.07, 12.7], [-7.51, 4.5, 12.97], [-7.51, 7.04, 13.79], [-9.39, 2.56, 13.82], [-9.39, 5.06, 14.5], [-7.51, 5.43, 14.67], [-9.39, 3.36, 15.48], [-7.51, 3.73, 15.66], [-7.51, 6.24, 16.33], [-9.39, 1.75, 16.36], [-9.39, 4.29, 17.19], [-9.39, 0.34, 17.46], [-7.51, 4.41, 17.74], [-7.51, 0.46, 18.01], [-7.51, 3.0, 18.84], [-7.51, 5.9, 18.87], [-9.39, 1.02, 19.54], [-7.51, 1.39, 19.72], [-7.51, 6.7, 20.53], [-9.39, 7.07, 20.7], [-7.51, 2.19, 21.38], [-7.51, 5.09, 21.41], [-9.39, 0.26, 22.22], [-7.5, 3.68, 22.51], [-7.51, 0.34, 22.78], [-9.39, 3.77, 23.05], [-9.41, 6.29, 23.84], [-7.51, 1.81, 23.92], [-7.49, 4.36, 24.6], [-9.37, 4.69, 24.81], [-7.53, 2.66, 25.53], [-9.39, 3.09, 25.7], [-9.09, 5.73, 26.3], [-7.69, 1.22, 26.62], [-9.43, 7.02, 27.46], [-7.56, 7.24, 28.07], [-11.94, 7.27, 46.85], [-6.14, 7.17, 46.72], [-2.22, 6.36, 46.07], [-5.87, 5.21, 46.03], [-4.06, 5.84, 46.26], [-1.04, 0.96, 46.04], [-6.32, 5.57, 44.24], [-1.77, 6.21, 44.26], [-4.05, 6.51, 42.9], [-0.39, 1.31, 42.9], [-5.6, 5.71, 42.48], [-2.11, 6.96, 42.52], [-2.8, 1.96, 41.73], [-2.18, 4.76, 41.74], [-4.85, 5.08, 40.63], [-2.96, 7.2, 40.62], [-2.04, 1.34, 39.86], [-3.03, 5.01, 39.85], [-3.6, 0.51, 39.46], [-2.9, 3.27, 39.47], [-3.42, 5.79, 38.12], [-1.29, 1.48, 38.13], [-12.38, 6.76, 36.8], [-6.2, 6.47, 36.79], [-2.67, 5.94, 36.39], [-6.06, 4.73, 36.41], [-4.25, 4.67, 35.62], [-1.75, 0.08, 35.64], [-1.88, 5.31, 34.49], [-6.91, 4.97, 34.52], [-3.48, 4.02, 33.79], [-2.61, 0.3, 33.73], [-0.66, 0.76, 33.34], [-4.34, 5.94, 33.38], [-3.03, 1.09, 32.06], [-2.74, 4.08, 32.04], [-5.1, 4.21, 29.93], [-3.55, 6.42, 30.77], [-2.31, 1.1, 30.29], [-3.31, 4.69, 30.35], [-5.79, 7.25, 29.67], [-10.31, 0.43, 29.5], [-3.18, 2.35, 46.85], [-8.65, 2.24, 46.72], [-4.73, 1.43, 46.07], [-8.38, 0.28, 46.03], [-6.56, 0.92, 46.26], [-5.42, 3.42, 46.04], [-8.83, 0.65, 44.24], [-4.27, 1.29, 44.26], [-6.55, 1.59, 42.9], [-4.77, 3.77, 42.9], [-8.11, 0.79, 42.48], [-4.62, 2.04, 42.52], [-7.18, 4.42, 41.73], [-6.56, 7.23, 41.74], [-7.35, 0.15, 40.63], [-5.47, 2.27, 40.62], [-6.42, 3.8, 39.86], [-5.53, 0.09, 39.85], [-7.98, 2.97, 39.46], [-7.28, 5.73, 39.47], [-5.92, 0.87, 38.12], [-5.67, 3.94, 38.13], [-3.62, 1.84, 36.8], [-8.7, 1.54, 36.79], [-5.18, 1.02, 36.39], [-10.44, 7.19, 36.41], [-8.63, 7.13, 35.62], [-6.13, 2.55, 35.64], [-4.43, 0.38, 34.52], [-9.43, 0.04, 34.48], [-7.86, 6.49, 33.77], [-6.97, 2.76, 33.78], [-5.04, 3.21, 33.36], [-6.85, 1.04, 33.36], [-7.32, 3.61, 32.08], [-7.25, 6.65, 32.0], [-9.57, 6.81, 29.64], [-6.03, 1.59, 30.39], [-6.89, 3.53, 30.28], [-7.63, 7.18, 30.19], [-8.34, 2.5, 29.53], [-3.06, 2.59, 29.63], [-7.56, 4.81, 46.85], [-1.76, 4.7, 46.72], [-9.11, 3.9, 46.07], [-1.49, 2.75, 46.03], [-10.94, 3.38, 46.26], [-9.8, 5.88, 46.04], [-1.94, 3.11, 44.24], [-8.65, 3.75, 44.26], [-10.93, 4.05, 42.9], [-9.15, 6.23, 42.9], [-1.22, 3.25, 42.48], [-9.0, 4.5, 42.52], [-11.57, 6.89, 41.73], [-9.07, 2.3, 41.74], [-11.73, 2.62, 40.63], [-9.85, 4.73, 40.62], [-10.8, 6.26, 39.86], [-9.91, 2.55, 39.85], [-12.36, 5.44, 39.46], [-9.78, 0.81, 39.47], [-10.3, 3.33, 38.12], [-10.05, 6.4, 38.13], [-8.0, 4.3, 36.8], [-1.82, 4.0, 36.79], [-9.56, 3.48, 36.39], [-1.68, 2.27, 36.41], [-11.13, 2.21, 35.62], [-10.51, 5.01, 35.64], [-8.8, 2.85, 34.53], [-2.53, 2.5, 34.53], [-10.38, 1.57, 33.8], [-11.36, 5.26, 33.64], [-9.45, 5.7, 33.36], [-11.19, 3.52, 33.32], [-11.6, 5.89, 31.76], [-9.55, 1.72, 32.04], [-0.71, 1.98, 30.64], [-10.52, 4.04, 29.88], [-11.24, 5.72, 29.9], [-10.06, 2.07, 30.29], [-1.78, 5.22, 29.25], [-7.6, 5.11, 29.77]], "relaxed_positions_A": [[-3.75, 5.11, 6.91], [-5.63, 5.04, 7.63], [-5.63, 3.5, 8.52], [-5.64, 6.37, 8.79], [-3.75, 1.67, 9.46], [-5.63, 2.07, 9.68], [-3.75, 0.05, 10.36], [-5.63, 0.38, 10.55], [-5.63, 2.94, 11.26], [-5.63, 5.83, 11.31], [-3.76, 0.97, 12.15], [-5.63, 4.42, 12.4], [-5.63, 1.07, 12.7], [-3.76, 4.5, 12.97], [-3.75, 7.04, 13.79], [-5.63, 2.56, 13.82], [-5.63, 5.06, 14.5], [-3.75, 5.43, 14.67], [-5.63, 3.36, 15.48], [-3.75, 3.73, 15.66], [-3.75, 6.24, 16.33], [-5.63, 1.75, 16.36], [-5.63, 4.29, 17.19], [-5.63, 0.34, 17.46], [-3.75, 4.41, 17.74], [-3.75, 0.46, 18.01], [-3.75, 3.0, 18.84], [-3.75, 5.9, 18.87], [-5.63, 1.02, 19.54], [-3.75, 1.39, 19.72], [-3.75, 6.7, 20.53], [-5.63, 7.07, 20.7], [-3.75, 2.19, 21.38], [-3.75, 5.09, 21.41], [-5.63, 0.24, 22.24], [-3.76, 3.68, 22.51], [-3.76, 0.33, 22.8], [-5.62, 3.79, 23.05], [-5.64, 6.33, 23.94], [-3.76, 1.83, 23.92], [-3.77, 4.37, 24.63], [-5.63, 4.72, 24.89], [-3.75, 2.7, 25.51], [-5.65, 3.08, 25.76], [-5.54, 5.74, 26.54], [-3.74, 1.27, 26.61], [-5.6, 7.18, 27.59], [-1.81, 0.09, 28.38], [-11.26, 5.11, 6.91], [-1.88, 5.04, 7.63], [-1.88, 3.5, 8.52], [-1.88, 6.37, 8.79], [-11.26, 1.67, 9.46], [-1.88, 2.07, 9.68], [-11.26, 0.05, 10.36], [-1.88, 0.38, 10.55], [-1.88, 2.94, 11.26], [-1.88, 5.83, 11.31], [-11.26, 0.97, 12.15], [-1.88, 4.42, 12.4], [-1.88, 1.07, 12.7], [-11.26, 4.5, 12.97], [-11.26, 7.04, 13.79], [-1.88, 2.56, 13.82], [-1.88, 5.06, 14.5], [-11.26, 5.43, 14.67], [-1.88, 3.36, 15.48], [-11.26, 3.73, 15.66], [-11.26, 6.24, 16.33], [-1.88, 1.75, 16.36], [-1.88, 4.29, 17.19], [-1.88, 0.34, 17.46], [-11.26, 4.41, 17.74], [-11.26, 0.46, 18.01], [-11.26, 3.0, 18.84], [-11.26, 5.9, 18.87], [-1.88, 1.02, 19.54], [-11.26, 1.39, 19.72], [-11.26, 6.7, 20.53], [-1.88, 7.07, 20.7], [-11.26, 2.19, 21.38], [-11.26, 5.09, 21.41], [-1.88, 0.24, 22.24], [-11.27, 3.68, 22.51], [-11.26, 0.35, 22.79], [-1.88, 3.79, 23.07], [-1.86, 6.31, 23.87], [-11.27, 1.82, 23.95], [-11.27, 4.41, 24.66], [-1.89, 4.72, 24.85], [-11.24, 2.69, 25.54], [-1.86, 3.1, 25.76], [-2.19, 5.84, 26.35], [-11.11, 1.26, 26.73], [-1.87, 7.08, 27.59], [-11.23, 6.3, 27.86], [-7.51, 5.11, 6.91], [-9.39, 5.04, 7.63], [-9.39, 3.5, 8.52], [-9.39, 6.37, 8.79], [-7.51, 1.67, 9.46], [-9.39, 2.07, 9.68], [-7.51, 0.05, 10.36], [-9.39, 0.38, 10.55], [-9.39, 2.94, 11.26], [-9.39, 5.83, 11.31], [-7.51, 0.97, 12.15], [-9.39, 4.42, 12.4], [-9.39, 1.07, 12.7], [-7.51, 4.5, 12.97], [-7.51, 7.04, 13.79], [-9.39, 2.56, 13.82], [-9.39, 5.06, 14.5], [-7.51, 5.43, 14.67], [-9.39, 3.36, 15.48], [-7.51, 3.73, 15.66], [-7.51, 6.24, 16.33], [-9.39, 1.75, 16.36], [-9.39, 4.29, 17.19], [-9.39, 0.34, 17.46], [-7.51, 4.41, 17.74], [-7.51, 0.46, 18.01], [-7.51, 3.0, 18.84], [-7.51, 5.9, 18.87], [-9.39, 1.02, 19.54], [-7.51, 1.39, 19.72], [-7.51, 6.7, 20.53], [-9.39, 7.07, 20.7], [-7.51, 2.19, 21.38], [-7.51, 5.09, 21.41], [-9.39, 0.26, 22.22], [-7.5, 3.68, 22.51], [-7.51, 0.35, 22.77], [-9.39, 3.78, 23.05], [-9.41, 6.3, 23.83], [-7.51, 1.82, 23.93], [-7.49, 4.37, 24.6], [-9.37, 4.7, 24.79], [-7.54, 2.68, 25.52], [-9.39, 3.11, 25.72], [-9.09, 5.76, 26.29], [-7.69, 1.24, 26.63], [-9.42, 7.04, 27.45], [-7.56, 7.25, 28.1], [-11.95, 7.25, 46.84], [-6.15, 7.15, 46.71], [-2.23, 6.34, 46.07], [-5.88, 5.19, 46.03], [-4.07, 5.82, 46.25], [-1.05, 0.94, 46.03], [-6.33, 5.55, 44.23], [-1.78, 6.2, 44.25], [-4.06, 6.49, 42.89], [-0.4, 1.29, 42.89], [-5.61, 5.69, 42.47], [-2.12, 6.94, 42.51], [-2.81, 1.94, 41.72], [-2.19, 4.75, 41.74], [-4.86, 5.06, 40.62], [-2.97, 7.18, 40.61], [-2.05, 1.32, 39.85], [-3.04, 4.99, 39.84], [-3.61, 0.5, 39.45], [-2.91, 3.25, 39.46], [-3.43, 5.78, 38.12], [-1.3, 1.46, 38.12], [-12.39, 6.74, 36.79], [-6.21, 6.45, 36.78], [-2.68, 5.92, 36.38], [-6.07, 4.71, 36.4], [-4.26, 4.65, 35.61], [-1.76, 0.07, 35.63], [-1.89, 5.3, 34.49], [-6.92, 4.95, 34.51], [-3.48, 4.01, 33.78], [-2.62, 0.3, 33.72], [-0.66, 0.75, 33.35], [-4.33, 5.93, 33.37], [-3.03, 1.07, 32.05], [-2.74, 4.07, 32.04], [-5.08, 4.21, 29.91], [-3.55, 6.41, 30.79], [-2.29, 1.1, 30.27], [-3.3, 4.7, 30.34], [-5.77, 7.26, 29.68], [-10.31, 0.44, 29.49], [-3.19, 2.33, 46.84], [-8.66, 2.22, 46.71], [-4.74, 1.42, 46.07], [-8.39, 0.27, 46.03], [-6.57, 0.9, 46.25], [-5.43, 3.4, 46.03], [-8.84, 0.63, 44.23], [-4.28, 1.27, 44.25], [-6.56, 1.57, 42.89], [-4.78, 3.75, 42.89], [-8.12, 0.77, 42.47], [-4.63, 2.02, 42.51], [-7.19, 4.41, 41.72], [-6.57, 7.21, 41.74], [-7.36, 0.14, 40.62], [-5.48, 2.25, 40.61], [-6.43, 3.78, 39.85], [-5.54, 0.07, 39.84], [-7.99, 2.96, 39.45], [-7.29, 5.71, 39.46], [-5.93, 0.85, 38.12], [-5.68, 3.93, 38.12], [-3.63, 1.82, 36.79], [-8.71, 1.52, 36.78], [-5.19, 1.0, 36.38], [-10.45, 7.17, 36.4], [-8.64, 7.11, 35.61], [-6.14, 2.53, 35.63], [-4.44, 0.36, 34.52], [-9.43, 0.03, 34.47], [-7.86, 6.48, 33.75], [-6.98, 2.76, 33.76], [-5.05, 3.21, 33.36], [-6.84, 1.03, 33.36], [-7.33, 3.6, 32.06], [-7.23, 6.62, 32.01], [-9.57, 6.81, 29.67], [-6.01, 1.59, 30.44], [-6.87, 3.54, 30.25], [-7.62, 7.2, 30.19], [-8.33, 2.49, 29.52], [-3.02, 2.61, 29.62], [-7.57, 4.79, 46.84], [-1.77, 4.69, 46.71], [-9.12, 3.88, 46.07], [-1.5, 2.73, 46.03], [-10.95, 3.36, 46.25], [-9.81, 5.86, 46.03], [-1.95, 3.09, 44.23], [-8.66, 3.73, 44.25], [-10.94, 4.03, 42.89], [-9.16, 6.21, 42.89], [-1.23, 3.23, 42.47], [-9.01, 4.48, 42.51], [-11.57, 6.87, 41.72], [-9.08, 2.29, 41.74], [-11.74, 2.6, 40.62], [-9.86, 4.72, 40.61], [-10.81, 6.24, 39.85], [-9.92, 2.53, 39.84], [-12.37, 5.42, 39.45], [-9.79, 0.79, 39.46], [-10.31, 3.31, 38.12], [-10.06, 6.39, 38.12], [-8.01, 4.28, 36.79], [-1.83, 3.99, 36.78], [-9.57, 3.46, 36.38], [-1.69, 2.25, 36.4], [-11.14, 2.19, 35.61], [-10.52, 4.99, 35.63], [-8.8, 2.83, 34.53], [-2.53, 2.48, 34.52], [-10.38, 1.57, 33.78], [-11.37, 5.26, 33.6], [-9.46, 5.69, 33.35], [-11.19, 3.51, 33.32], [-11.62, 5.89, 31.76], [-9.53, 1.71, 32.04], [-0.69, 1.96, 30.69], [-10.52, 4.04, 29.88], [-11.22, 5.72, 29.88], [-10.05, 2.07, 30.28], [-1.77, 5.24, 29.25], [-7.59, 5.11, 29.78]], "largest_force_eV_per_A": 0.049}, "notes_on_the_results": {"warnings": ["AlNbO₄'s bare levels, and so the dipole, are those of its partly filled plane, and may be far from a real surface's. So may the line-up, where the crystals hardly bond.", "Alone, the slab of Nb₂O₅ has states deep in its gap, as a face that isn't fully reconstructed does. Its bare levels, the dipole and the work may therefore be far from a real surface's, and so may the line-up where the crystals hardly bond."]}, "run_times": ["structure search with the learned potential PET-MAD and D3 (270 atoms): 970 s on 16 vCPUs (Intel Xeon).", "r²SCAN+rVV10 potentials and edges of a bulk crystal in our DFT code, 2 runs (12 to 14 atoms): 6 to 8 s each on 16 vCPUs (AMD EPYC, Intel Xeon).", "HSE06 band edges of a bulk crystal in our DFT code, 2 runs (12 to 14 atoms): 10 to 19 s each on 16 vCPUs (AMD EPYC, Intel Xeon).", "r²SCAN+rVV10 relaxation of a slab in our DFT code, 3 runs (126 to 270 atoms): 87 to 1,100 s each on 16 vCPUs (AMD EPYC, Intel Xeon).", "r²SCAN+rVV10 single point of a slab in our DFT code, 3 runs (126 to 270 atoms): 58 to 283 s each on 16 vCPUs (AMD EPYC)."]}